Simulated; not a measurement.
{"material": "Pm-3m FeCo(110) on C2/m As₂Te₃(001)", "family": "metals on semiconductors and insulators", "design": {"substrate": "As2Te3", "film": "FeCo", "fit": 1}, "method": "One abrupt interface between two stoichiometric slabs in vacuum, at 0 K, with the film strained to the substrate. Each crystal was relaxed beforehand in r²SCAN+rVV10 in VASP. The learned potential PET-MAD ranked its faces and endings, and with D3 chose the arrangement, and but for a ferromagnet set the film's thinning and inner displacements and each slab's far face, which DFT holds as they are. r²SCAN+rVV10 in our DFT code (PAW, 480 eV, dipole correction) relaxed up to 6 Å on each side of the interface, and the same atoms of each slab alone, for up to three pairs of endings. The values are those of the pair with the highest work of separation less what its two cuts cost in the potential. Band edges are those of the unstrained bulk crystals in HSE06, plus any spin–orbit shift from r²SCAN in VASP, lined up by the atoms' potentials in each slab's middle, and followed to the interface along any field there.", "check_against_measurements": {"summary": "The barriers were compared with published measurements on 249 pairs, whatever face was measured and with a pair's two barriers related by its measured gap, and were 0.45 eV off for electrons and 0.53 for holes (root mean square), with the largest misses on wide gaps. Their differences between two substrates under one metal beat predicting none, though for electrons only narrowly without the gaps of over 5 eV, but those between two metals on one substrate didn't: they were 0.44 eV off against 0.38, though 70% of those measured at 0.2 eV or more had the right sign. The works were compared with those of 62 pairs, mostly from liquid drops on ceramics or glass and then raised by 28% (the median by which the solid metals' calculated surface energies exceed their liquids' measured surface tensions), and were 0.76 J/m² too high on average, most of all on nitrides, SiC and diamond, and their differences were worse than predicting none (1.04 against 0.54 J/m²). The dipole is unchecked. Where two metals' barriers were calculated to differ by 0.65 eV or more, the measured difference was typically a third of that, so a ranking of metals is the calculation's, and may not hold in real contacts. The 25 electron barriers that were calculated at 0.6 eV or less, with 1.5 eV or more for holes, were 0.5 eV too low on average. About a fifth of the library was added after this comparison: most of its magnets, ordered alloys and semimetals, every crystal of over 24 atoms, and those with Pr, Nd or a noble gas. Eleven electron barriers with those metals, seven of them Cr's, were then 0.77 eV off, or 0.43 without Cr on BN, which was 2.2 eV too low. Three more were stopped unfinished.", "properties": {"electron barrier": {"bar": "missed, with an error in a change of substrate of 0.63 eV, against a bar of 0.40 and 1.31 for predicting no change", "least_change_taken_as_resolved": "0.65 eV"}, "hole barrier": {"bar": "missed, with an error in a change of substrate of 0.80 eV, against a bar of 0.40 and 1.71 for predicting no change", "least_change_taken_as_resolved": "0.8 eV"}}, "failed": {"a barrier's change between two metals on one substrate": "an error of 0.44 eV, against a bar of 0.40 and 0.38 for predicting no change", "work of separation": "an error in a change of 1.04 J/m², against a bar of 0.45 and 0.54 for predicting no change"}}, "warnings": ["Spin–orbit coupling may close or invert As₂Te₃'s gap, which these edges don't allow for, so they may be out by a few tenths of an eV.", "Nothing tests whether the two crystals would react, or whether this interface could be grown. Other faces, endings or oxygen contents can give very different values."], "caution": "Some of these results are doubtful; see the notes after them.", "substrate": {"formula": "As2Te3", "space_group": "C2/m", "lattice_lengths_A": [14.653, 4.022, 10.022], "face": "(001)", "cells_in_the_ending": 1, "outer_planes_before_relaxing": "As, Te at 1.0 Å, Te at 1.5 Å, As at 3.0 Å", "hse06_gap_eV": 0.67, "spin_orbit_coupling_included": true, "bare_ionisation_energy_eV": 4.89, "bare_electron_affinity_eV": 4.23}, "film": {"formula": "FeCo", "space_group": "Pm-3m", "lattice_lengths_A": [2.828, 2.828, 2.828], "face": "(110)", "cells_in_the_ending": 1, "outer_planes_before_relaxing": "FeCo, FeCo at 2.0 Å", "bare_work_function_eV": 4.97}, "fit": "5 cells of FeCo(110) on 2 of As₂Te₃(001), with [1-10] along [010], in 58.9 Å² and 120 atoms; the film is strained by +3.6% and +0.6% in the plane and −2.3% along its normal", "values": {"electron_barrier_eV": 0.01, "hole_barrier_eV": 0.66, "work_of_separation_J_per_m2": 2.13, "shortest_distance_across_A": 2.36, "interface_dipole_eV": 0.73}, "standard_errors": {"electron_barrier_eV": 0.2, "hole_barrier_eV": 0.2}, "definitions": {"electron_barrier_eV": "The substrate's conduction edge less the Fermi level.", "hole_barrier_eV": "The Fermi level less the substrate's valence edge.", "work_of_separation_J_per_m2": "The energy to part the interface into two relaxed slabs, with the film still strained.", "shortest_distance_across_A": "The shortest distance between an atom of the substrate and one of the film.", "interface_dipole_eV": "How far joining raises the film's levels against the substrate's, from where a common vacuum level puts them.", "standard_errors": "Rough allowances for tied endings, a field in a slab or charge in r²SCAN's bands. They aren't statistical, and leave out the method's own error."}, "search": ["the learned potential PET-MAD, with D3's dispersion, relaxed 32 placings, and has a work of separation of 2.77 J/m² for this one", "As₂Te₃ ends, before relaxing and in one cell of its face, in As, Te at 1.0 Å, Te at 1.5 Å, As at 3.0 Å", "FeCo ends, before relaxing and in one cell of its face, in FeCo, FeCo at 2.0 Å", "the potential has no spin, and was given Cr in place of Fe and Ni in place of Co", "in the search, ferromagnetic FeCo kept its bulk's structure throughout"], "other_endings": [], "bonding": "shortest distance across 2.36 Å (Fe–As, the film's atom first); contacts within 1.17 times their covalent radii and 0.7 Å of both atoms' shortest: Fe–As 6.8 per nm² at 2.36–2.41 Å, Fe–Te 10.2 per nm² at 2.56–2.63 Å, Co–As 6.8 per nm² at 2.57–2.87 Å, Co–Te 10.2 per nm² at 2.76–2.98 Å", "structure": {"cell_A": [[4.022, 0.0, 0.0], [0.0, 14.653, 0.0], [0.0, 0.0, 53.76]], "symbols": "As Te Te As Te Te As Te Te As As Te Te As Te Te As Te Te As As Te Te As Te Te As Te Te As As Te Te As Te Te As Te Te As As Te Te As Te Te As Te Te As As Te Te As Te Te As Te Te As Fe Co Fe Co Fe Co Fe Co Fe Co Fe Co Fe Co Fe Co Fe Co Fe Co Fe Co Fe Co Fe Co Fe Co Fe Co Fe Co Fe Co Fe Co Fe Co Fe Co Fe Co Fe Co Fe Co Fe Co Fe Co Fe Co Fe Co Fe Co Fe Co Fe Co", "substrate_atoms": 60, "positions_from_the_learned_potential_A": [[2.03, 6.98, 6.77], [0.0, 2.1, 7.62], [0.01, 5.91, 8.21], [2.01, 1.3, 9.59], [2.01, 3.81, 10.68], [4.02, 0.3, 11.34], [4.02, 2.82, 12.43], [4.02, 5.44, 13.89], [2.01, 1.92, 14.37], [2.01, 4.35, 15.39], [4.02, 0.54, 16.65], [4.02, 2.98, 17.67], [0.0, 6.78, 18.14], [2.01, 2.07, 19.6], [2.01, 4.61, 20.69], [4.02, 1.1, 21.34], [4.02, 3.63, 22.42], [4.02, 6.25, 23.88], [2.01, 2.73, 24.35], [2.01, 5.16, 25.38], [4.02, 1.35, 26.64], [4.02, 3.79, 27.66], [2.01, 0.26, 28.13], [2.01, 2.88, 29.59], [2.09, 5.38, 30.99], [4.0, 1.89, 31.27], [0.05, 4.27, 32.47], [2.78, 8.51, 35.18], [2.82, 2.82, 35.18], [0.03, 5.66, 35.42], [0.01, 14.3, 6.77], [2.01, 9.43, 7.62], [2.02, 13.23, 8.21], [4.02, 8.63, 9.59], [0.0, 11.13, 10.68], [2.01, 7.62, 11.34], [2.01, 10.15, 12.43], [2.01, 12.77, 13.89], [4.02, 9.25, 14.37], [0.0, 11.68, 15.39], [2.01, 7.87, 16.65], [2.01, 10.3, 17.67], [2.01, 14.11, 18.14], [0.0, 9.4, 19.6], [4.02, 11.93, 20.69], [2.01, 8.43, 21.34], [2.01, 10.96, 22.42], [2.01, 13.58, 23.88], [4.02, 10.06, 24.35], [0.0, 12.49, 25.38], [2.01, 8.68, 26.64], [2.01, 11.11, 27.66], [0.0, 7.59, 28.13], [0.0, 10.21, 29.59], [3.99, 12.72, 30.82], [2.01, 9.24, 31.31], [2.03, 11.89, 32.49], [1.58, 14.57, 33.39], [0.07, 11.48, 35.16], [3.07, 14.42, 35.48], [1.44, 7.11, 46.99], [3.45, 8.57, 46.99], [3.45, 7.11, 45.04], [1.44, 8.57, 45.04], [1.44, 7.11, 43.08], [3.45, 8.57, 43.08], [3.45, 7.11, 41.13], [1.44, 8.57, 41.13], [1.44, 7.11, 39.18], [3.45, 8.57, 39.18], [3.45, 7.11, 37.22], [1.44, 8.57, 37.22], [1.44, 10.04, 46.99], [3.45, 11.5, 46.99], [3.45, 10.04, 45.04], [1.44, 11.5, 45.04], [1.44, 10.04, 43.08], [3.45, 11.5, 43.08], [3.45, 10.04, 41.13], [1.44, 11.5, 41.13], [1.44, 10.04, 39.18], [3.45, 11.5, 39.18], [3.45, 10.04, 37.22], [1.44, 11.5, 37.22], [1.44, 12.97, 46.99], [3.45, 14.43, 46.99], [3.45, 12.97, 45.04], [1.44, 14.43, 45.04], [1.44, 12.97, 43.08], [3.45, 14.43, 43.08], [3.45, 12.97, 41.13], [1.44, 14.43, 41.13], [1.44, 12.97, 39.18], [3.45, 14.43, 39.18], [3.45, 12.97, 37.22], [1.44, 14.43, 37.22], [1.44, 1.25, 46.99], [3.45, 2.71, 46.99], [3.45, 1.25, 45.04], [1.44, 2.71, 45.04], [1.44, 1.25, 43.08], [3.45, 2.71, 43.08], [3.45, 1.25, 41.13], [1.44, 2.71, 41.13], [1.44, 1.25, 39.18], [3.45, 2.71, 39.18], [3.45, 1.25, 37.22], [1.44, 2.71, 37.22], [1.44, 4.18, 46.99], [3.45, 5.64, 46.99], [3.45, 4.18, 45.04], [1.44, 5.64, 45.04], [1.44, 4.18, 43.08], [3.45, 5.64, 43.08], [3.45, 4.18, 41.13], [1.44, 5.64, 41.13], [1.44, 4.18, 39.18], [3.45, 5.64, 39.18], [3.45, 4.18, 37.22], [1.44, 5.64, 37.22]], "relaxed_positions_A": [[2.03, 6.98, 6.77], [0.0, 2.1, 7.62], [0.01, 5.91, 8.21], [2.01, 1.3, 9.59], [2.01, 3.81, 10.68], [4.02, 0.3, 11.34], [4.02, 2.82, 12.43], [4.02, 5.44, 13.89], [2.01, 1.92, 14.37], [2.01, 4.35, 15.39], [4.02, 0.54, 16.65], [4.02, 2.98, 17.67], [0.0, 6.78, 18.14], [2.01, 2.07, 19.6], [2.01, 4.61, 20.69], [4.02, 1.1, 21.34], [4.02, 3.63, 22.42], [4.02, 6.25, 23.88], [2.01, 2.73, 24.35], [2.01, 5.16, 25.38], [4.02, 1.35, 26.64], [4.02, 3.79, 27.66], [2.01, 0.26, 28.13], [2.01, 2.88, 29.59], [2.04, 5.55, 30.62], [4.0, 2.1, 31.39], [0.02, 4.64, 32.19], [3.33, 8.4, 35.26], [3.36, 2.71, 35.32], [-0.41, 5.61, 35.52], [0.01, 14.3, 6.77], [2.01, 9.43, 7.62], [2.02, 13.23, 8.21], [4.02, 8.63, 9.59], [0.0, 11.13, 10.68], [2.01, 7.62, 11.34], [2.01, 10.15, 12.43], [2.01, 12.77, 13.89], [4.02, 9.25, 14.37], [0.0, 11.68, 15.39], [2.01, 7.87, 16.65], [2.01, 10.3, 17.67], [2.01, 14.11, 18.14], [0.0, 9.4, 19.6], [4.02, 11.93, 20.69], [2.01, 8.43, 21.34], [2.01, 10.96, 22.42], [2.01, 13.58, 23.88], [4.02, 10.06, 24.35], [0.0, 12.49, 25.38], [2.01, 8.68, 26.64], [2.01, 11.11, 27.66], [0.0, 7.59, 28.13], [0.0, 10.21, 29.59], [4.04, 12.86, 30.55], [2.0, 9.32, 31.31], [1.99, 12.27, 32.34], [1.75, 14.72, 33.39], [-0.44, 11.52, 35.26], [3.45, 14.37, 35.57], [1.39, 7.06, 47.16], [3.4, 8.53, 47.16], [3.4, 7.06, 45.2], [1.39, 8.53, 45.2], [1.39, 7.06, 43.25], [3.4, 8.53, 43.25], [3.41, 7.07, 41.29], [1.4, 8.53, 41.28], [1.4, 7.07, 39.3], [3.41, 8.54, 39.32], [3.41, 7.04, 37.44], [1.4, 8.51, 37.3], [1.39, 9.99, 47.16], [3.4, 11.46, 47.16], [3.4, 9.99, 45.2], [1.39, 11.46, 45.2], [1.39, 9.99, 43.25], [3.4, 11.46, 43.25], [3.41, 9.99, 41.29], [1.4, 11.45, 41.28], [1.4, 9.99, 39.27], [3.41, 11.44, 39.32], [3.41, 9.98, 37.37], [1.41, 11.46, 37.31], [1.39, 12.92, 47.16], [3.4, 14.39, 47.16], [3.4, 12.92, 45.2], [1.39, 14.39, 45.2], [1.39, 12.92, 43.25], [3.4, 14.39, 43.25], [3.41, 12.92, 41.28], [1.4, 14.39, 41.29], [1.39, 12.91, 39.3], [3.41, 14.39, 39.34], [3.41, 12.92, 37.44], [1.42, 14.39, 37.39], [1.39, 1.2, 47.16], [3.4, 2.67, 47.16], [3.4, 1.2, 45.2], [1.39, 2.67, 45.2], [1.39, 1.2, 43.25], [3.4, 2.67, 43.25], [3.41, 1.2, 41.29], [1.4, 2.67, 41.29], [1.39, 1.21, 39.3], [3.41, 2.67, 39.33], [3.4, 1.2, 37.42], [1.39, 2.67, 37.32], [1.39, 4.13, 47.16], [3.4, 5.6, 47.16], [3.4, 4.13, 45.2], [1.39, 5.6, 45.2], [1.39, 4.13, 43.25], [3.4, 5.6, 43.25], [3.41, 4.13, 41.29], [1.4, 5.6, 41.29], [1.4, 4.13, 39.3], [3.41, 5.6, 39.34], [3.4, 4.16, 37.43], [1.4, 5.6, 37.34]], "largest_force_eV_per_A": 0.074}, "notes_on_the_results": {"known_limit": "The crystals have begun to react or mix, which the values include, where atoms have lost at least half of their shortest bonds to their own crystal and are bonded to the other: 1 Te of As₂Te₃ (from As to Fe). Against measurements of liquid metals on crystals with a gap, this method's works of separation did worse than predicting no change. They are those of ideal, clean faces, and can be many times the measured ones, above all on diamond, SiC and nitrides. Our DFT code often warns that a k-mesh, which is shifted off Γ, lacks the crystal's symmetry. For 107 bulk crystals with that warning, the HSE06 gaps were within 0.1 eV of VASP's. Its effect on the slabs is untested.", "warnings": ["The Fermi level has reached r²SCAN's own conduction band, whose carriers hold it back, so the barriers are less sure. The edges are read just behind the relaxed atoms.", "The interface has rearranged, moving an atom of As in As₂Te₃ by 2.4 Å. The work includes that, and another search could end elsewhere."]}, "run_times": ["structure search with the learned potential PET-MAD and D3 (120 atoms): 158 s on 16 vCPUs (AMD EPYC).", "r²SCAN+rVV10 potentials and edges of a bulk crystal in our DFT code (10 atoms): 6 s on 16 vCPUs (AMD EPYC).", "HSE06 band edges of a bulk crystal in our DFT code (10 atoms): 19 s on 16 vCPUs (AMD EPYC).", "r²SCAN+rVV10 relaxation of a slab in our DFT code, 4 runs (60 to 120 atoms): 83 to 3,686 s each on 16 vCPUs (AMD EPYC).", "r²SCAN+rVV10 single point of a slab in our DFT code, 3 runs (60 to 120 atoms): 42 to 801 s each on 16 vCPUs (AMD EPYC, Intel Xeon)."]}